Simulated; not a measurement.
{"formula": "ScIr4Zn8", "space_group": "I4/mmm", "property": "plasma frequency and Fermi velocity", "method": {"name": "r²SCAN", "program": "The DFT code and BoltzTraP2 26.3.1", "known_error": "In our tests on 28 metals, its plasma frequencies missed the measured ones by 13% in the median and were mostly too high, most of all in the magnets Fe and FeSn, at 1.7 and 2.6 times the measured."}, "notes": ["BoltzTraP2 interpolated the bands from 1765 irreducible k-points. The sums over the Fermi surface are at 300 K, without spin–orbit coupling. The plasma frequency is Drude's, unscreened. All electrons are taken to have one mean free path λ, which isn't calculated. Correlations that make electrons heavier are left out."], "values": {"plasma_frequency_eV": 5.14, "rms_fermi_velocity_1e5_m_per_s": 6.59, "resistivity_times_mean_free_path_1e-16_ohm_m2": 13.1, "lowest_plasma_frequency_eV": 4.49, "highest_plasma_frequency_eV": 5.43, "resistivity_times_mean_free_path_along_best_axis_1e-16_ohm_m2": 12.2, "resistivity_times_mean_free_path_along_worst_axis_1e-16_ohm_m2": 15.7}, "structure": {"cell": {"a": 8.438, "c": 5.579}, "sites": [["Sc", "2a", 0, 0, 0], ["Ir", "8f", 0.25, 0.25, 0.25], ["Zn", "8i", 0.3266, 0, 0], ["Zn", "8j", 0.2747, 0.5, 0]], "relaxed_in": "r²SCAN", "starting_structure": "a guess, made by putting other elements into a known structure and scaling its cell"}, "ground_state": {"method": "r²SCAN", "program": "dft", "energy_above_hull_meV_per_atom": 67, "magnetic_order": "none"}, "notes_on_the_results": {"notes": ["The plasma frequency is 5.43 eV in the ab plane and 4.49 along c, with a root mean square of 5.14. On their own k-mesh, these sums have 0.36 states per eV and atom at the Fermi level.", "The resistivity times λ is 12.2 × 10⁻¹⁶ Ω m² in the ab plane and 15.7 along c, with a harmonic mean of 13.1."]}, "run_times": {"this_property": ["r²SCAN single point with band energies (13 atoms, 256 k-points, bands at 46 k-points): 39 s on 4 vCPUs (Intel Xeon).", "r²SCAN single point with band energies, 9 runs (13 atoms, 256 k-points): from 13 s (bands at 320 k-points) to 49 s (bands at 714 k-points) on 16 vCPUs, summing to 4.2 min.", "BoltzTraP2, band interpolation and Boltzmann transport, 5 runs (13 atoms, 7 bands): from 8 s (46 irreducible k-points) to 34 s (1,765 irreducible k-points) on 4 vCPUs (AMD EPYC), summing to 70 s.", "Together these used 75 vCPU-minutes."]}}